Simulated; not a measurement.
{"formula": "Ra2Cu2ThSe5", "space_group": "C2/m", "property": "Bader charges", "method": {"name": "r²SCAN+rVV10, with Bader's analysis of the density", "program": "our DFT code", "known_error": "In our tests on over 100 crystals, our DFT code's and VASP's mean charges of an element differed by 0.01 e in the median, and by about 0.3 e at most, in perchlorates, where our DFT code's match a calculation with all the electrons."}, "notes": ["Sites are numbered by element in the order of the structure's list, and are given only where an element's atoms differ by 0.05 e or more.", "A Bader charge is not an oxidation state: in a salt it's usually smaller, and in an alloy it also counts how the atoms share the space.", "Our own script averages the atoms' charges, and gives any maximum of the density on a bond between two like atoms of a non-metal or metalloid to those atoms.", "The values leave out spin–orbit coupling.", "The remaining notes are on the crystal's structure and ground state.", "Nearly all the compounds of Ra from which the hull is built are copies of like elements' compounds, so a missing competing phase is likelier than usual.", "r²SCAN+rVV10 puts Cu's and Ag's filled d levels too high, so such a compound's gap is typically 0.6 to 1.1 eV too narrow, and can close."], "structure": {"cell": {"a": 14.402, "b": 4.297, "c": 9.813, "beta": 115.41}, "sites": [["Ra", "4i", 0.1772, 0, 0.6943], ["Cu", "4i", 0.4511, 0, 0.7096], ["Th", "2a", 0, 0, 0], ["Se", "2d", 0, 0.5, 0.5], ["Se", "4i", 0.1434, 0, 0.3136], ["Se", "4i", 0.3837, 0, 0.0636]], "relaxed_in": "r²SCAN+rVV10", "starting_structure": "a guess, made by putting other elements into a structure that learned potentials had estimated from like compounds, and scaling its cell"}, "values": {"mean_charges_e": {"Ra": 1.48, "Cu": 0.33, "Th": 2.18, "Se": -1.16}, "charges_of_unlike_sites_e": {"Se1": -1.2, "Se2": -1.12, "Se3": -1.18}, "mean_basin_volumes_Å3": {"Ra": 30.4, "Cu": 14.9, "Th": 21.6, "Se": 32.4}}, "ground_state": {"method": "r²SCAN+rVV10", "program": "our DFT code", "energy_above_hull_meV_per_atom": 0, "magnetic_order": "none"}, "run_times": {"this_property": ["Our DFT code, r²SCAN+rVV10 single point with Bader charges (10 atoms, 144 k-points): 25 s on 16 vCPUs (Intel Xeon)."]}}